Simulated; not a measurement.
{"formula": "Sr2LuOsO6", "space_group": "P2_1/c", "property": "orbital make-up of the electronic states", "method": {"name": "r²SCAN, with Löwdin's projections of the states", "program": "our DFT code", "known_error": "In our tests on 61 crystals, our DFT code and VASP agreed within 0.05 eV on a centre and 1 point on a share nine times in ten, but another choice of orbitals often changes a share by 10 to 60% of itself, and typically moves a centre by 0.1 eV, or by 0.3 for an early metal's d and 0.7 for a metal's p."}, "notes": ["Our DFT code projects the states on free atoms' orbitals, made orthogonal by Löwdin's method, and our own script averages over energy, so counts and shares are approximate.", "A shell's centre is the mean energy of the middle 80% of its filled states, over all its element's atoms, and its marks are the means around their 10% and 90% points. Its count includes its share of the bonds, so a formally empty shell has one too.", "What a shell has below the lowest energy that is counted, as in the 2s bands of N, O and F, is left out, so its count can be short.", "Energies are from the valence-band top, and states are counted down to −12 eV. A shell may have gaps between its marks, so its centre is a mean and needn't be a level. Weight in a distant band can pull a mark far out, and the centre too.", "The shares of the highest filled and the lowest empty state are means over any states that are degenerate with them. Those within 0.3 eV can differ, since a flatter band nearby can outweigh that state.", "The rest of the states lies in shells that aren't named, such as most elements' outer s, or in no orbital, as between the atoms. Most metals' empty p shells aren't projected on, so their neighbours' counts and shares take in part of that weight.", "The empty d shell of Sr is projected on for the shares, and not for the counts.", "The d shells of Sr and Lu are wide enough to take in part of the neighbours' states, so their weight in the filled states can be too high.", "r²SCAN puts Lu's filled 4f levels too high, so their centre is too shallow.", "These states are calculated without spin–orbit coupling, which would split Lu 4f and Os 5d.", "The remaining notes are on the crystal's structure and ground state.", "The magnetic orders were compared without spin–orbit coupling, which is strong on Os, and can change which is lowest.", "r²SCAN can choose the wrong magnetic order, or give one to a crystal that really has none."], "caution": "The crystal's structure or ground state is in some doubt; see the notes after the results.", "values": {"filled_shells": {"Lu 5d": {"electrons_per_atom": 1.3, "centre_eV": -4.07, "lower_mark_eV": -6.3, "upper_mark_eV": -1.8}, "Lu 4f": {"electrons_per_atom": 14.0, "centre_eV": -2.86, "lower_mark_eV": -3.3, "upper_mark_eV": -2.2}, "Os 5d": {"electrons_per_atom": 5.2, "centre_eV": -4.51, "lower_mark_eV": -6.5, "upper_mark_eV": -0.3}, "O 2p": {"electrons_per_atom": 5.1, "centre_eV": -3.59, "lower_mark_eV": -6.1, "upper_mark_eV": -1.7}}, "shares_within_0.3_eV_of_the_valence_band_top_percent": {"Os 5d": 46, "O 2p": 46, "Sr 4d": 3, "Lu 5d": 1, "Lu 4f": 1, "the rest": 2}, "shares_within_0.3_eV_of_the_conduction_band_bottom_percent": {"Os 5d": 67, "O 2p": 18, "Lu 5d": 11, "Sr 4d": 3, "the rest": 2}, "shares_of_the_highest_filled_state_percent": {"O 2p": 49, "Os 5d": 47, "Sr 4d": 2, "Lu 5d": 1, "the rest": 2}, "shares_of_the_lowest_empty_state_percent": {"Os 5d": 69, "Lu 5d": 14, "O 2p": 13, "Sr 4d": 4, "the rest": 1}}, "structure": {"cell": {"a": 5.745, "b": 5.763, "c": 9.934, "beta": 125.12}, "sites": [["Sr", "4e", 0.2564, 0.0285, 0.7507], ["Lu", "2a", 0, 0, 0], ["Os", "2d", 0.5, 0, 0.5], ["O", "4e", 0.1982, 0.0133, 0.2632], ["O", "4e", 0.2646, 0.7051, 0.0338], ["O", "4e", 0.3316, 0.2295, 0.0347]], "relaxed_in": "r²SCAN", "starting_structure": "a guess, made by putting other elements into another crystal's structure, and relaxing or resizing it with learned potentials"}, "ground_state": {"method": "r²SCAN", "program": "our DFT code", "energy_above_hull_meV_per_atom": 0, "magnetic_order": "antiferromagnetic"}, "notes_on_the_results": {"notes": ["The remaining notes are on the crystal's structure and ground state.", "Without a U, the gap in r²SCAN of a compound with moments on an open d shell can be several times too narrow."]}, "run_times": {"this_property": ["Our DFT code, r²SCAN single point with density of states, 2 runs (20 atoms, 100 k-points, 700-point k-mesh for the density of states, spin-polarised): 4.4 to 5.2 min each on 16 vCPUs (Intel Xeon).", "Of these, the runs added for the analysis of the shells (methods run: r²SCAN) used 70 vCPU-minutes.", "Of these, the runs added for the analysis of the band edges (methods run: r²SCAN) used 83 vCPU-minutes.", "A calculation may also rest on runs that weren't added for it."]}}